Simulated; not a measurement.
{"material": "P4/nmm AcOBr(001) on P-4m2 AlInAs₂(001) [zincblende (100)]", "family": "junctions of semiconductors and insulators", "design": {"substrate": "AlInAs2", "film": "AcOBr", "fit": 1}, "method": "One abrupt interface between two stoichiometric slabs in vacuum, at 0 K, with the film strained to the substrate. Indices are on the axes of each space group's standard setting. Each crystal was relaxed beforehand in r²SCAN+rVV10 in VASP. The learned potential PET-MAD ranked its faces and endings, and with D3 chose the arrangement, and but for magnetic metals and some other magnets set the film's thinning and inner displacements and each slab's far face, which DFT holds as they are. r²SCAN+rVV10 in our DFT code (PAW, 480 eV, dipole correction) relaxed up to 6 Å on each side of the interface, and the same atoms of each slab alone, for up to three pairs of endings. The values are those of the pair with the highest work of separation less the cost of its two cuts, which is the potential's less what the bare slabs gain in DFT. Band edges are those of the unstrained bulk crystals in HSE06, plus any spin–orbit shift from r²SCAN in VASP, lined up by the atoms' potentials in each slab's middle, and followed to the interface along any field there.", "check_against_measurements": {"summary": "The valence offsets were compared with published measurements on 103 pairs, whatever face was measured, and the conduction offsets on 40, many of them derived from measured gaps. They were 0.91 and 0.93 eV off (root mean square). Half of the valence offsets were within 0.38 eV, but 19 missed by over 1 eV, and the worst by 3.9 eV. Sorted afterwards, those with a face that is said to be made neutral by a partly filled plane, or with a warning of a field, did no better than predicting no change, and those with a gap of over 6 eV were about 1.2 eV off. The work and the dipole are unchecked. About a fifth of the library was added after this comparison: most of its magnets, ordered alloys and semimetals, every crystal of over 24 atoms, and those with Pr, Nd or a noble gas.", "properties": {"valence offset": {"bar": "missed, with a mean error in a change of 0.92 eV, against a bar of 0.35 and 1.76 for predicting no change", "least_change_taken_as_resolved": "0.95 eV"}, "conduction offset": {"bar": "missed, with a mean error in a change of 0.70 eV, against a bar of 0.35 and 1.42 for predicting no change", "least_change_taken_as_resolved": "0.95 eV"}}}, "warnings": ["Under this face, AlInAs₂'s ordered cell has planes with unlike shares of In and Al, where a random alloy's are alike. So its bare levels and the values belong to this ordering and ending, and needn't be the alloy's.", "AlInAs₂ is a small ordered cell, which stands for a crystal whose mixed atoms are usually disordered. Its gap and band edges may differ from a random one's by a few tenths of an eV.", "Nothing tests how far the two crystals would react in time, or whether this interface could be grown. Other faces, endings or oxygen contents can give very different values."], "caution": "Some of these results are doubtful; see the notes after them.", "substrate": {"formula": "AlInAs2", "space_group": "P-4m2", "lattice_lengths_A": [4.14, 4.14, 5.898], "face": "(001)", "cells_in_the_ending": 2, "outer_planes_before_relaxing": "In, As₂ at 1.6 Å, Al₂ at 2.9 Å", "on_the_relaxed_bare_face": "each element's outermost atom lies at a depth of 0.0 Å for In, 0.3 Å for As and 1.7 Å for Al", "hse06_gap_eV": 1.4, "r2scan_rvv10_gap_without_spin_orbit_coupling_eV": 1.22, "spin_orbit_coupling_included": true, "bare_ionisation_energy_eV": 4.91, "bare_electron_affinity_eV": 3.51}, "film": {"formula": "AcOBr", "space_group": "P4/nmm", "lattice_lengths_A": [4.295, 4.295, 7.497], "face": "(001)", "cells_in_the_ending": 1, "outer_planes_before_relaxing": "Br, Ac at 1.5 Å, O₂ at 2.7 Å", "on_the_relaxed_bare_face": "each element's outermost atom lies at a depth of 0.0 Å for Br, 1.7 Å for Ac and 3.0 Å for O", "note": "The lattice lengths are the unstrained crystal's, and the bare levels the strained film's.", "hse06_gap_eV": 5.18, "r2scan_rvv10_gap_without_spin_orbit_coupling_eV": 4.58, "spin_orbit_coupling_included": true, "bare_ionisation_energy_eV": 7.52, "bare_electron_affinity_eV": 2.33}, "fit": "2 cells of AcOBr(001) on 2 of AlInAs₂(001), with [1-10] along [110], in 34.3 Å² and 68 atoms; the film is strained by −3.6% and −3.6% in the plane and +5.2% along its normal", "values": {"valence_offset_eV": -2.79, "conduction_offset_eV": 0.99, "work_of_separation_J_per_m2": 0.4, "shortest_distance_across_A": 3.09, "interface_dipole_eV": -0.18, "alignment": "straddling (type I), with the lower conduction edge in AlInAs₂ and the higher valence edge in AlInAs₂"}, "standard_errors": {}, "definitions": {"valence_offset_eV": "The film's valence edge less the substrate's.", "conduction_offset_eV": "The film's conduction edge less the substrate's.", "work_of_separation_J_per_m2": "The energy to part the interface into two relaxed slabs, with the film still strained.", "shortest_distance_across_A": "The shortest distance between an atom of the substrate and one of the film.", "interface_dipole_eV": "How far joining raises the film's levels against the substrate's, from where a common vacuum level puts them."}, "search": ["the learned potential PET-MAD, with D3's dispersion, relaxed 32 placings, and has a work of separation of 0.66 J/m² for this one", "AlInAs₂(001) is made neutral by a partly filled outer plane, and ends, before relaxing and in 2 cells of its face, in In, As₂ at 1.6 Å, Al₂ at 2.9 Å", "AcOBr ends, before relaxing and in one cell of its face, in Br, Ac at 1.5 Å, O₂ at 2.7 Å", "AlInAs₂'s indices are on its ordered cell's axes, and its (001) is the (100) face of its parent zincblende"], "other_endings": [], "bonding": "shortest distance across 3.09 Å (Br–In, the film's atom first); contacts within 1.17 times their covalent radii and 0.7 Å of both atoms' shortest: none", "structure": {"cell_A": [[4.14, 4.14, 0.0], [-4.14, 4.14, 0.0], [0.0, 0.0, 60.48]], "symbols": "In As As Al Al As As In In As As Al Al As As In In As As Al Al As As In In As As Al Al As As In Br Ac O O Ac Br Br Ac O O Ac Br Br Ac O O Ac Br Br Ac O O Ac Br Br Ac O O Ac Br Br Ac O O Ac Br", "substrate_atoms": 32, "positions_from_the_learned_potential_A": [[-0.0, 0.01, 7.91], [0.0, 5.82, 8.11], [-0.0, 2.47, 8.11], [-2.07, 6.21, 9.53], [2.07, 6.21, 9.54], [2.09, 4.14, 10.91], [-2.09, 4.14, 10.91], [0.0, 0.0, 12.5], [0.0, 4.14, 12.5], [0.0, 6.21, 14.11], [0.0, 2.07, 14.11], [2.07, 2.07, 15.45], [2.07, 6.21, 15.45], [2.07, 4.14, 16.8], [-2.07, 4.14, 16.8], [0.0, 0.0, 18.4], [0.0, 4.14, 18.4], [0.0, 6.21, 20.0], [0.0, 2.07, 20.0], [2.07, 2.07, 21.35], [2.07, 6.21, 21.35], [2.07, 4.14, 22.7], [-2.07, 4.14, 22.7], [0.0, 0.0, 24.3], [0.0, 4.14, 24.3], [-0.0, 6.18, 25.91], [-0.0, 2.1, 25.91], [-2.07, 6.21, 27.26], [2.07, 6.21, 27.26], [2.47, 4.14, 28.68], [-2.47, 4.14, 28.69], [-0.0, 4.13, 28.73], [-2.07, 4.15, 52.57], [0.0, 6.21, 50.95], [-2.06, 6.21, 49.66], [0.01, 4.14, 49.66], [-2.07, 4.14, 48.35], [0.0, 6.21, 46.82], [-2.07, 4.14, 44.69], [-0.0, 6.21, 43.13], [2.07, 2.07, 41.81], [0.0, 4.14, 41.81], [-2.07, 4.14, 40.5], [0.0, 6.21, 38.94], [-2.07, 4.14, 36.8], [0.0, 6.21, 35.23], [-2.06, 6.21, 33.95], [0.01, 4.14, 33.95], [-2.08, 4.14, 32.62], [-0.0, 6.18, 31.17], [2.07, 4.15, 52.57], [0.0, 2.07, 50.95], [-2.06, 2.07, 49.66], [-4.13, 4.14, 49.66], [2.07, 4.14, 48.35], [0.0, 2.07, 46.82], [2.07, 4.14, 44.69], [-0.0, 2.07, 43.13], [2.07, 6.21, 41.81], [0.0, 8.28, 41.81], [2.07, 4.14, 40.5], [0.0, 2.07, 38.94], [2.07, 4.14, 36.8], [0.0, 2.07, 35.23], [-2.06, 2.07, 33.95], [-4.14, 4.14, 33.95], [2.08, 4.14, 32.62], [-0.0, 2.1, 31.17]], "relaxed_positions_A": [[-0.0, 0.01, 7.91], [0.0, 5.82, 8.11], [-0.0, 2.47, 8.11], [-2.07, 6.21, 9.53], [2.07, 6.21, 9.54], [2.09, 4.14, 10.91], [-2.09, 4.14, 10.91], [0.0, 0.0, 12.5], [0.0, 4.14, 12.5], [0.0, 6.21, 14.11], [0.0, 2.07, 14.11], [2.07, 2.07, 15.45], [2.07, 6.21, 15.45], [2.07, 4.14, 16.8], [-2.07, 4.14, 16.8], [0.0, 0.0, 18.4], [0.0, 4.14, 18.4], [0.0, 6.21, 20.0], [0.0, 2.07, 20.0], [2.07, 2.07, 21.35], [2.07, 6.21, 21.35], [2.07, 4.14, 22.7], [-2.07, 4.14, 22.7], [0.0, 0.0, 24.3], [0.0, 4.14, 24.3], [0.0, 6.19, 25.89], [0.0, 2.08, 25.89], [-2.07, 6.21, 27.26], [2.07, 6.21, 27.26], [2.46, 4.14, 28.67], [-2.46, 4.14, 28.67], [0.0, 4.14, 28.99], [-2.07, 4.15, 52.81], [0.0, 6.21, 51.19], [-2.06, 6.22, 49.9], [0.01, 4.14, 49.9], [-2.07, 4.14, 48.59], [0.0, 6.21, 47.06], [-2.07, 4.14, 44.93], [0.0, 6.21, 43.37], [2.07, 2.07, 42.05], [0.0, 4.14, 42.05], [-2.07, 4.14, 40.74], [0.0, 6.21, 39.17], [-2.07, 4.14, 37.04], [0.0, 6.21, 35.48], [-2.07, 6.21, 34.17], [0.0, 4.14, 34.17], [-2.07, 4.14, 32.85], [0.0, 6.18, 31.31], [2.07, 4.15, 52.81], [0.0, 2.07, 51.19], [-2.06, 2.08, 49.9], [-4.13, 4.14, 49.9], [2.07, 4.14, 48.59], [0.0, 2.07, 47.06], [2.07, 4.14, 44.93], [0.0, 2.07, 43.37], [2.07, 6.21, 42.05], [0.0, 8.28, 42.05], [2.07, 4.14, 40.74], [0.0, 2.07, 39.17], [2.07, 4.14, 37.04], [0.0, 2.07, 35.48], [-2.07, 2.07, 34.17], [-4.14, 4.14, 34.16], [2.07, 4.14, 32.85], [0.0, 2.1, 31.31]], "largest_force_eV_per_A": 0.036}, "notes_on_the_results": {"warnings": ["AlInAs₂'s bare levels, and so the dipole, are those of its partly filled plane, and may be far from a real surface's. So may the line-up, where the crystals hardly bond.", "The joined cell has rearranged, moving an atom of In in AlInAs₂ by 1.2 Å, and another search could end elsewhere.", "Alone, the slab of AlInAs₂ has rearranged, moving an atom of In by 1.2 Å, much as in the joined cell. Its bare levels are that slab's, and the work is measured against it."]}, "run_times": ["structure search with the learned potential PET-MAD and D3 (68 atoms): 145 s on 16 vCPUs (AMD EPYC).", "r²SCAN+rVV10 potentials and edges of a bulk crystal in our DFT code (4 atoms): 4 s on 16 vCPUs (AMD EPYC).", "HSE06 band edges of a bulk crystal in our DFT code (4 atoms): 7 s on 16 vCPUs (AMD EPYC).", "r²SCAN+rVV10 potentials and edges of a bulk crystal in our DFT code (6 atoms): 6 s on 16 vCPUs (AMD EPYC).", "HSE06 band edges of a bulk crystal in our DFT code (6 atoms): 75 s on 16 vCPUs (AMD EPYC).", "r²SCAN+rVV10 relaxation of a slab in our DFT code, 2 runs (36 to 68 atoms): 150 to 1,064 s each on 16 vCPUs (AMD EPYC).", "r²SCAN+rVV10 single point of a slab in our DFT code, 2 runs (36 to 68 atoms): 32 to 470 s each on 16 vCPUs (AMD EPYC, Intel Xeon).", "r²SCAN+rVV10 relaxation of a slab in our DFT code (32 atoms): 36 s on 16 vCPUs (AMD EPYC).", "r²SCAN+rVV10 single point of a slab in our DFT code (32 atoms): 16 s on 16 vCPUs (AMD EPYC)."]}